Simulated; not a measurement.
{"material": "R3m GeTe(11-20) on I-42d CuBS₂(101)", "family": "junctions of semiconductors and insulators", "design": {"substrate": "CuBS2", "film": "GeTe", "fit": 1}, "method": "One abrupt interface between two stoichiometric slabs in vacuum, at 0 K, with the film strained to the substrate. Indices are on the axes of each space group's standard setting. Each crystal was relaxed beforehand in r²SCAN+rVV10 in VASP. The learned potential PET-MAD ranked its faces and endings, and with D3 chose the arrangement, and but for magnetic metals and some other magnets set the film's thinning and inner displacements and each slab's far face, which DFT holds as they are. r²SCAN+rVV10 in our DFT code (PAW, 480 eV, dipole correction) relaxed up to 6 Å on each side of the interface, and the same atoms of each slab alone, for up to three pairs of endings. The values are those of the pair with the highest work of separation less the cost of its two cuts, which is the potential's less what the bare slabs gain in DFT. Band edges are those of the unstrained bulk crystals in HSE06, plus any spin–orbit shift, lined up by the atoms' potentials in each slab's middle, and followed to the interface along any field there. The spin–orbit shifts of GeTe are HSE06's own, on that build. They're how far the whole zone's edges move, against the mean potential, when the coupling is turned on. The spin–orbit shifts of CuBS₂ are from r²SCAN in VASP.", "check_against_measurements": {"summary": "The valence offsets were compared with published measurements on 103 pairs, whatever face was measured, and the conduction offsets on 40, many of them derived from measured gaps. They were 0.91 and 0.93 eV off (root mean square). Half of the valence offsets were within 0.38 eV, but 19 missed by over 1 eV, and the worst by 3.9 eV. Sorted afterwards, those with a face that is said to be made neutral by a partly filled plane, or with a warning of a field, did no better than predicting no change, and those with a gap of over 6 eV were about 1.2 eV off. The work and the dipole are unchecked. About a fifth of the library was added after this comparison: most of its magnets, ordered alloys and semimetals, every crystal of over 24 atoms, and those with Pr, Nd or a noble gas.", "properties": {"valence offset": {"bar": "missed, with a mean error in a change of 0.92 eV, against a bar of 0.35 and 1.76 for predicting no change", "least_change_taken_as_resolved": "0.95 eV"}, "conduction offset": {"bar": "missed, with a mean error in a change of 0.70 eV, against a bar of 0.35 and 1.42 for predicting no change", "least_change_taken_as_resolved": "0.95 eV"}}}, "known_limit": "Our DFT code often warns that a k-mesh, which is shifted off Γ, lacks the crystal's symmetry. For 107 bulk crystals with that warning, the HSE06 gaps were within 0.1 eV of VASP's. Its effect on the slabs is untested.", "warnings": ["Nothing tests how far the two crystals would react in time, or whether this interface could be grown. Other faces, endings or oxygen contents can give very different values."], "caution": "Some of these results are doubtful; see the notes after them.", "substrate": {"formula": "CuBS2", "space_group": "I-42d", "lattice_lengths_A": [4.974, 4.974, 9.012], "face": "(101)", "cells_in_the_ending": 1, "outer_planes_before_relaxing": "Cu, S at 0.5 Å, Cu at 1.1 Å, S at 1.9 Å", "on_the_relaxed_bare_face": "each element's outermost atom lies at a depth of 0.0 Å for S, 0.1 Å for Cu and 1.8 Å for B", "hse06_gap_eV": 2.74, "r2scan_rvv10_gap_without_spin_orbit_coupling_eV": 1.91, "spin_orbit_coupling_included": true, "bare_ionisation_energy_eV": 5.6, "bare_electron_affinity_eV": 2.87}, "film": {"formula": "GeTe", "space_group": "R3m", "lattice_lengths_A": [4.177, 4.177, 10.751], "face": "(11-20)", "cells_in_the_ending": 1, "outer_planes_before_relaxing": "GeTe, GeTe at 2.1 Å", "on_the_relaxed_bare_face": "each element's outermost atom lies at a depth of 0.0 Å for Te and 0.4 Å for Ge", "note": "The lattice lengths are the unstrained crystal's, and the bare levels the strained film's.", "hse06_gap_eV": 0.6, "r2scan_rvv10_gap_without_spin_orbit_coupling_eV": 0.55, "spin_orbit_coupling_included": true, "bare_ionisation_energy_eV": 4.64, "bare_electron_affinity_eV": 4.04}, "fit": "3 cells of GeTe(11-20) on 3 of CuBS₂(101), with [2-201] along [11-1], in 76.8 Å² and 186 atoms; the film is strained by +3.9% and −4.9% in the plane and −0.7% along its normal", "values": {"valence_offset_eV": 0.94, "conduction_offset_eV": -1.19, "work_of_separation_J_per_m2": 1.02, "shortest_distance_across_A": 2.4, "interface_dipole_eV": -0.02, "alignment": "straddling (type I), with the lower conduction edge in GeTe and the higher valence edge in GeTe"}, "standard_errors": {}, "definitions": {"valence_offset_eV": "The film's valence edge less the substrate's.", "conduction_offset_eV": "The film's conduction edge less the substrate's.", "work_of_separation_J_per_m2": "The energy to part the interface into two relaxed slabs, with the film still strained.", "shortest_distance_across_A": "The shortest distance between an atom of the substrate and one of the film.", "interface_dipole_eV": "How far joining raises the film's levels against the substrate's, from where a common vacuum level puts them."}, "search": ["the learned potential PET-MAD, with D3's dispersion, relaxed 32 placings of 2 pairs of endings, and has a work of separation of 1.05 J/m² for this one", "CuBS₂ ends, before relaxing and in one cell of its face, in Cu, S at 0.5 Å, Cu at 1.1 Å, S at 1.9 Å", "GeTe ends, before relaxing and in one cell of its face, in GeTe, GeTe at 2.1 Å"], "other_endings": ["in the same DFT with CuBS₂ ending in S, B at 0.3 Å, S at 0.9 Å, B at 1.4 Å, which ranks 0.64 J/m² behind: valence offset +0.73 eV, conduction offset −1.40 eV, dipole −1.01 eV and work of separation 0.39 J/m², with a bare ionisation energy of 6.38 eV for CuBS₂ and Ge–B nearest across (its joined cell's furthest atom, of Te, moved 1.22 Å; less sure, for next to no gap in the joined cell, states deep in a bare slab's gap and a rearranged joined cell)"], "bonding": "shortest distance across 2.40 Å (Ge–Cu, the film's atom first); contacts within 1.17 times their covalent radii and 0.7 Å of both atoms' shortest: Ge–Cu 6.5 per nm² at 2.40–2.67 Å, Ge–S 2.6 per nm² at 2.44–2.54 Å, Te–Cu 5.2 per nm² at 2.46–2.96 Å", "structure": {"cell_A": [[-2.487, 5.147, 0.0], [-12.436, -5.147, 0.0], [0.0, 0.0, 57.6]], "symbols": "S B S B S Cu S Cu S B S B S Cu S Cu S B S B S Cu S Cu S B S B S Cu S Cu S B S B S Cu S Cu S B S B S Cu S Cu S B S B S Cu S Cu S B S B S Cu S Cu S B S B S Cu S Cu S B S B S Cu S Cu S B S B S Cu S Cu S B S B S Cu S Cu S B S B S Cu S Cu S B S B S Cu S Cu S B S B S Cu S Cu Ge Te Ge Te Ge Te Ge Te Ge Te Ge Te Ge Te Ge Te Ge Te Ge Te Ge Te Ge Te Ge Te Ge Te Ge Te Ge Te Ge Te Ge Te Ge Te Ge Te Ge Te Ge Te Ge Te Ge Te Ge Te Ge Te Ge Te Ge Te Ge Te Ge Te Ge Te Ge Te Ge Te", "substrate_atoms": 120, "positions_from_the_learned_potential_A": [[-3.76, 3.15, 7.22], [-2.22, -0.64, 8.03], [-6.48, 1.06, 7.85], [-7.48, 2.56, 8.52], [-3.81, -0.99, 8.86], [-5.04, 0.73, 9.59], [-8.43, 2.24, 10.18], [-4.97, 3.86, 10.67], [-6.22, 0.42, 11.49], [-7.46, 1.87, 11.81], [-6.48, 3.47, 12.34], [-4.97, -0.09, 12.89], [-8.71, 1.37, 13.2], [-4.97, 3.08, 13.97], [-3.47, 4.67, 14.52], [-7.46, 1.11, 15.06], [-6.22, 2.82, 15.84], [-4.97, -0.86, 16.15], [-8.97, 0.72, 16.7], [-4.97, 2.31, 17.24], [-3.73, 3.77, 17.55], [-7.46, 0.34, 18.33], [-5.96, 1.93, 18.87], [-4.97, -1.63, 19.42], [-8.71, 0.08, 20.19], [-4.97, 1.54, 20.51], [-3.99, 3.13, 21.05], [-2.49, -0.43, 21.6], [-6.22, 1.03, 21.91], [-7.46, 2.74, 22.68], [-3.48, -0.8, 23.23], [-5.05, 0.74, 23.8], [-8.73, 2.48, 24.54], [-4.99, 3.93, 24.84], [-6.52, 0.37, 25.49], [-7.51, 2.0, 25.96], [-6.25, 3.45, 26.25], [-9.94, 0.06, 27.33], [-8.32, 1.67, 27.68], [-4.83, 3.13, 27.99], [-11.22, -2.0, 7.22], [-12.17, -0.64, 8.03], [-1.51, 1.06, 7.85], [-2.51, 2.56, 8.52], [-13.76, -0.99, 8.86], [-12.5, -4.42, 9.59], [-3.46, 2.24, 10.18], [-12.43, -1.29, 10.67], [-1.25, 0.42, 11.49], [-2.49, 1.87, 11.81], [-13.94, -1.68, 12.34], [-2.49, 5.06, 12.89], [-3.73, 1.37, 13.2], [-12.44, -2.06, 13.97], [-10.93, -0.48, 14.52], [-2.49, 1.11, 15.06], [-13.68, -2.32, 15.84], [-2.49, 4.28, 16.15], [-3.99, 0.72, 16.7], [-12.44, -2.84, 17.24], [-11.19, -1.37, 17.55], [-2.49, 0.34, 18.33], [-0.98, 1.93, 18.87], [-2.49, 3.51, 19.42], [-3.73, 0.08, 20.19], [-12.44, -3.61, 20.51], [-11.46, -2.02, 21.05], [-12.44, -0.43, 21.6], [-1.24, 1.03, 21.91], [-2.49, 2.74, 22.68], [-13.39, -0.82, 23.24], [-12.47, -4.43, 23.77], [-3.78, 2.47, 24.47], [-12.41, -1.23, 24.87], [-1.52, 0.34, 25.42], [-2.57, 1.95, 25.87], [-13.72, -1.75, 26.21], [-4.96, 0.07, 27.07], [-3.36, 1.55, 27.51], [-12.63, -2.5, 27.93], [-6.25, -2.0, 7.22], [-7.19, -0.64, 8.03], [-11.46, 1.06, 7.85], [-9.97, -2.59, 8.52], [-8.78, -0.99, 8.86], [-10.01, 0.73, 9.59], [-10.92, -2.91, 10.18], [-7.45, -1.29, 10.67], [-11.2, 0.42, 11.49], [-9.95, -3.27, 11.81], [-8.97, -1.68, 12.34], [-9.95, -0.09, 12.89], [-11.19, -3.78, 13.2], [-7.46, -2.06, 13.97], [-5.96, -0.48, 14.52], [-9.95, -4.04, 15.06], [-8.71, -2.32, 15.84], [-9.95, -0.86, 16.15], [-11.46, -4.42, 16.7], [-7.46, -2.84, 17.24], [-6.22, -1.37, 17.55], [-12.44, 0.34, 18.33], [-8.44, -3.22, 18.87], [-9.95, -1.63, 19.42], [-13.68, 0.08, 20.19], [-9.95, 1.54, 20.51], [-6.48, -2.02, 21.05], [-7.46, -0.43, 21.6], [-11.19, 1.03, 21.91], [-9.95, -2.4, 22.68], [-8.44, -0.81, 23.23], [-9.98, 0.74, 23.79], [-11.2, -2.72, 24.52], [-7.48, -1.21, 24.86], [-11.4, 0.33, 25.49], [-9.97, -3.23, 25.91], [-8.76, -1.72, 26.22], [-2.5, 5.11, 27.05], [-10.85, -3.65, 27.56], [-7.57, -2.21, 28.09], [-6.62, 2.84, 49.91], [-5.21, 0.12, 50.38], [-3.39, 0.98, 48.51], [-4.39, 3.58, 48.18], [-6.84, 2.75, 46.04], [-5.2, 0.19, 46.2], [-3.57, 0.98, 44.1], [-4.47, 3.58, 44.1], [-6.88, 2.69, 42.03], [-5.3, 0.15, 42.03], [-3.57, 0.98, 39.95], [-4.47, 3.58, 39.96], [-6.88, 2.69, 37.88], [-5.3, 0.15, 37.88], [-3.57, 0.98, 35.81], [-4.47, 3.58, 35.81], [-6.88, 2.63, 33.72], [-5.32, 0.13, 33.82], [-3.74, 0.84, 31.56], [-4.58, 3.63, 31.72], [-6.71, 2.36, 29.45], [-5.56, -0.11, 29.67], [-10.76, 1.12, 49.91], [-9.36, -1.6, 50.38], [-7.53, -0.74, 48.51], [-8.54, 1.87, 48.18], [-10.99, 1.03, 46.04], [-9.35, -1.53, 46.2], [-7.71, -0.74, 44.1], [-8.61, 1.87, 44.1], [-11.03, 0.98, 42.03], [-9.44, -1.56, 42.03], [-7.71, -0.74, 39.95], [-8.61, 1.87, 39.96], [-11.03, 0.98, 37.88], [-9.44, -1.56, 37.88], [-7.71, -0.74, 35.81], [-8.61, 1.87, 35.81], [-11.1, 0.99, 33.64], [-9.44, -1.54, 33.83], [-7.55, -0.84, 31.73], [-8.48, 1.79, 31.61], [-11.58, 1.02, 29.15], [-9.35, -1.48, 29.78], [-2.47, 4.56, 49.91], [-1.07, 1.84, 50.38], [-11.68, -2.45, 48.51], [-12.68, 0.15, 48.18], [-2.7, 4.46, 46.04], [-1.06, 1.9, 46.2], [-11.86, -2.46, 44.1], [-12.76, 0.15, 44.1], [-2.74, 4.41, 42.03], [-1.15, 1.87, 42.03], [-11.86, -2.46, 39.95], [-12.76, 0.15, 39.96], [-2.74, 4.41, 37.88], [-1.15, 1.87, 37.88], [-11.86, -2.46, 35.81], [-12.76, 0.15, 35.81], [-2.77, 4.43, 33.7], [-1.2, 1.92, 33.83], [-11.95, -2.34, 31.8], [-12.89, 0.25, 31.62], [-3.23, 4.22, 29.41], [-1.38, 2.07, 30.0]], "relaxed_positions_A": [[-3.76, 3.15, 7.22], [-2.22, -0.64, 8.03], [-6.48, 1.06, 7.85], [-7.48, 2.56, 8.52], [-3.81, -0.99, 8.86], [-5.04, 0.73, 9.59], [-8.43, 2.24, 10.18], [-4.97, 3.86, 10.67], [-6.22, 0.42, 11.49], [-7.46, 1.87, 11.81], [-6.48, 3.47, 12.34], [-4.97, -0.09, 12.89], [-8.71, 1.37, 13.2], [-4.97, 3.08, 13.97], [-3.47, 4.67, 14.52], [-7.46, 1.11, 15.06], [-6.22, 2.82, 15.84], [-4.97, -0.86, 16.15], [-8.97, 0.72, 16.7], [-4.97, 2.31, 17.24], [-3.73, 3.77, 17.55], [-7.46, 0.34, 18.33], [-5.96, 1.93, 18.87], [-4.97, -1.63, 19.42], [-8.71, 0.08, 20.19], [-4.97, 1.54, 20.51], [-3.99, 3.13, 21.05], [-2.49, -0.43, 21.6], [-6.22, 1.03, 21.91], [-7.46, 2.74, 22.68], [-3.49, -0.81, 23.22], [-5.05, 0.73, 23.81], [-8.72, 2.46, 24.55], [-4.99, 3.91, 24.83], [-6.5, 0.34, 25.49], [-7.5, 1.97, 25.97], [-6.23, 3.43, 26.25], [-9.97, 0.06, 27.4], [-8.28, 1.65, 27.7], [-4.74, 3.31, 27.98], [-11.22, -2.0, 7.22], [-12.17, -0.64, 8.03], [-1.51, 1.06, 7.85], [-2.51, 2.56, 8.52], [-13.76, -0.99, 8.86], [-12.5, -4.42, 9.59], [-3.46, 2.24, 10.18], [-12.43, -1.29, 10.67], [-1.25, 0.42, 11.49], [-2.49, 1.87, 11.81], [-13.94, -1.68, 12.34], [-2.49, 5.06, 12.89], [-3.73, 1.37, 13.2], [-12.44, -2.06, 13.97], [-10.93, -0.48, 14.52], [-2.49, 1.11, 15.06], [-13.68, -2.32, 15.84], [-2.49, 4.28, 16.15], [-3.99, 0.72, 16.7], [-12.44, -2.84, 17.24], [-11.19, -1.37, 17.55], [-2.49, 0.34, 18.33], [-0.98, 1.93, 18.87], [-2.49, 3.51, 19.42], [-3.73, 0.08, 20.19], [-12.44, -3.61, 20.51], [-11.46, -2.02, 21.05], [-12.44, -0.43, 21.6], [-1.24, 1.03, 21.91], [-2.49, 2.74, 22.68], [-13.4, -0.82, 23.24], [-12.48, -4.44, 23.78], [-3.78, 2.45, 24.46], [-12.41, -1.23, 24.87], [-1.52, 0.34, 25.42], [-2.59, 1.94, 25.89], [-13.73, -1.74, 26.19], [-4.94, 0.04, 27.08], [-3.38, 1.57, 27.52], [-12.6, -2.37, 27.94], [-6.25, -2.0, 7.22], [-7.19, -0.64, 8.03], [-11.46, 1.06, 7.85], [-9.97, -2.59, 8.52], [-8.78, -0.99, 8.86], [-10.01, 0.73, 9.59], [-10.92, -2.91, 10.18], [-7.45, -1.29, 10.67], [-11.2, 0.42, 11.49], [-9.95, -3.27, 11.81], [-8.97, -1.68, 12.34], [-9.95, -0.09, 12.89], [-11.19, -3.78, 13.2], [-7.46, -2.06, 13.97], [-5.96, -0.48, 14.52], [-9.95, -4.04, 15.06], [-8.71, -2.32, 15.84], [-9.95, -0.86, 16.15], [-11.46, -4.42, 16.7], [-7.46, -2.84, 17.24], [-6.22, -1.37, 17.55], [-12.44, 0.34, 18.33], [-8.44, -3.22, 18.87], [-9.95, -1.63, 19.42], [-13.68, 0.08, 20.19], [-9.95, 1.54, 20.51], [-6.48, -2.02, 21.05], [-7.46, -0.43, 21.6], [-11.19, 1.03, 21.91], [-9.95, -2.4, 22.68], [-8.44, -0.82, 23.23], [-9.98, 0.74, 23.8], [-11.21, -2.72, 24.5], [-7.48, -1.23, 24.87], [-11.4, 0.32, 25.5], [-9.99, -3.23, 25.9], [-8.78, -1.72, 26.23], [-2.59, 5.06, 27.12], [-10.91, -3.65, 27.53], [-7.57, -2.3, 28.06], [-6.62, 2.84, 49.97], [-5.21, 0.12, 50.44], [-3.38, 0.98, 48.57], [-4.39, 3.58, 48.24], [-6.84, 2.75, 46.1], [-5.2, 0.18, 46.26], [-3.56, 0.97, 44.16], [-4.47, 3.58, 44.16], [-6.88, 2.69, 42.09], [-5.29, 0.15, 42.09], [-3.56, 0.97, 40.01], [-4.47, 3.58, 40.01], [-6.88, 2.69, 37.94], [-5.29, 0.15, 37.94], [-3.56, 0.97, 35.87], [-4.47, 3.58, 35.87], [-6.93, 2.6, 33.75], [-5.3, 0.15, 33.82], [-3.73, 0.88, 31.56], [-4.61, 3.67, 31.74], [-6.64, 2.4, 29.49], [-5.54, -0.1, 29.68], [-10.76, 1.12, 49.97], [-9.36, -1.6, 50.44], [-7.53, -0.74, 48.57], [-8.54, 1.86, 48.24], [-10.99, 1.03, 46.1], [-9.35, -1.53, 46.26], [-7.71, -0.74, 44.16], [-8.61, 1.86, 44.16], [-11.03, 0.97, 42.09], [-9.44, -1.57, 42.09], [-7.71, -0.74, 40.01], [-8.61, 1.86, 40.01], [-11.03, 0.97, 37.94], [-9.44, -1.57, 37.94], [-7.71, -0.74, 35.87], [-8.61, 1.86, 35.87], [-11.05, 0.98, 33.71], [-9.4, -1.55, 33.86], [-7.51, -0.88, 31.72], [-8.56, 1.75, 31.69], [-11.62, 0.96, 29.12], [-9.3, -1.54, 29.79], [-2.47, 4.55, 49.97], [-1.06, 1.83, 50.44], [-11.67, -2.46, 48.57], [-12.68, 0.15, 48.24], [-2.7, 4.46, 46.1], [-1.06, 1.9, 46.26], [-11.85, -2.46, 44.16], [-12.76, 0.15, 44.16], [-2.74, 4.4, 42.09], [-1.15, 1.86, 42.09], [-11.85, -2.46, 40.01], [-12.76, 0.15, 40.01], [-2.74, 4.4, 37.94], [-1.15, 1.86, 37.94], [-11.85, -2.46, 35.87], [-12.76, 0.15, 35.87], [-2.78, 4.42, 33.75], [-1.17, 1.92, 33.89], [-11.92, -2.37, 31.83], [-12.85, 0.23, 31.72], [-3.28, 4.46, 29.51], [-1.33, 2.15, 30.01]], "largest_force_eV_per_A": 0.055}, "notes_on_the_results": {"warnings": ["Alone, the slab of GeTe has states deep in its gap, as a face that isn't fully reconstructed does. Its bare levels, the dipole and the work may therefore be far from a real surface's, and so may the line-up where the crystals hardly bond.", "The joined cell has next to no gap in r²SCAN, so the offsets depend on how the states there are filled.", "The comparison with measurements had no search of the whole zone, and took every spin–orbit shift from r²SCAN, so it doesn't test how the edges of GeTe are found here."]}, "run_times": ["structure search with the learned potential PET-MAD and D3 (186 atoms): 484 s on 16 vCPUs (AMD EPYC).", "r²SCAN+rVV10 potentials and edges of a bulk crystal in our DFT code, 2 runs (2 to 8 atoms): 5 to 11 s each on 16 vCPUs (AMD EPYC).", "HSE06 band edges of a bulk crystal in our DFT code, 2 runs (2 to 8 atoms): 9 to 11 s each on 16 vCPUs (AMD EPYC).", "r²SCAN+rVV10 relaxation of a slab in our DFT code, 5 runs (66 to 186 atoms): 122 to 796 s each on 16 vCPUs (AMD EPYC, Intel Xeon).", "r²SCAN+rVV10 single point of a slab in our DFT code, 5 runs (66 to 186 atoms): 104 to 582 s each on 16 vCPUs (AMD EPYC, Intel Xeon).", "HSE06 band edges of CuBS₂, at listed points and over the zone, in our DFT code (8 atoms): 13 s on 16 vCPUs (Intel Xeon).", "HSE06 band edges of GeTe, at listed points and over the zone, in our DFT code (2 atoms): 11 s on 16 vCPUs (AMD EPYC).", "HSE06 band edges of GeTe over the zone, without and with spin–orbit coupling, each started from r²SCAN, in our DFT code (2 atoms): 110 s on 16 vCPUs (Intel Xeon)."]}